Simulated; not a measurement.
{"step": "CH3NH* → CH2NH* + H*", "face": "θ-CuAl₂(001)", "method": "r²SCAN+rVV10 single points in two plane-wave PAW programs, our DFT code and VASP 6.6.1 (at 600 eV, mostly on its GW or hard potentials, with real-space projectors and from a rough start in RPBE), on a saddle and the minima on its two sides, as rev-vdW-DF2 made them from a learned potential's path. They share the slab of 88 atoms, the k-mesh and the smearing. Both values are without spin, so that they can be compared. rev-vdW-DF2 found no moment at the saddle, though r²SCAN may have a lower, magnetic state. The minima needn't be the lowest states of the reactants and products, and a star marks what is adsorbed. This tests the programs, and says nothing of the functional's own error.", "bonded": {"before": "N to 1 Al", "top": "H to 1 Al; N to 1 Al", "after": "H to 1 Al; N to 1 Al"}, "top_above_the_minimum_before_it_eV": {"our DFT code": 0.785, "VASP": 0.78, "difference": "0.005 eV, 0.6% of their mean size"}, "top_above_the_minimum_after_it_eV": {"our DFT code": 0.011, "VASP": 0.009, "difference": "0.002 eV, of values near zero"}, "run_times": ["r²SCAN+rVV10 single point on a slab in our DFT code, with a search for lower electronic states, 3 runs (94 atoms): 156 to 164 s each on 16 vCPUs (AMD EPYC)."]}